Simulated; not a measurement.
{"title": "Ordered monolayers of R–C≡CH (R = octadecyl) on bare Pt(111)", "method": "Plane-wave PAW DFT in VASP 6.6.1, at 0 K with no vibrations. rev-vdW-DF2 relaxed the structures, and r²SCAN+rVV10, optB88-vdW and BEEF-vdW are single points on those. The three vdW-DFs use VASP's recommended PAW datasets at 500 eV, and r²SCAN+rVV10 harder ones at 600 eV. The single points have real-space projectors, a dipole correction and on a metal a finer mesh of k-points than the relaxations. Smearing is Gaussian, of 0.15 eV on a metal and otherwise 0.03, and energies are extrapolated to none. At each density, rigid molecules with extended chains were packed from random starts, the learned potential PET-MAD-S with D3 relaxed and varied the best of those, and DFT relaxed the lowest few. The free molecule is the lowest of up to four conformers, with its chain extended.", "known_errors": "This kind of calculation missed our marks against measured monolayers, each of which was compared at its measured density, or else at the one with the lowest energy per molecule. For 33 layers the change of work function was off by 0.5 to 0.6 eV (69 to 87%, by the functional), mostly too negative, which is about as poor as guessing one value. Only 8 of those were measured from a clean face, and there rev-vdW-DF2 was off by 0.4 eV (56%). The tilts of 22 were off by 23° (109%), mostly too large. The thicknesses of 13 were off by 18%, and the densities of 18 by 19%, both mostly too small. The energies are unchecked. A second, harder search of 55 random layers found a packing over 0.1 eV lower for 3 of them, by up to 0.3 eV (16%). It moved their changes of work function, which depend strongly on the packing, by about 0.14 eV (12%) on average, and by up to 1.6 eV. Finer k-points moved 16 layers' energies by at most 0.02 eV (0.3% on average). The layer is a perfect crystal with at most three molecules in its cell, on a flat face. So small a cell can space the heads unevenly, which overstates a layer's crowding. A real layer has disordered chains, domains and pinholes, and may rebuild the face, as thiolates do on Cu, Ag and Au by binding adatoms. The search started from the stated form of the head, with acidic protons free to move, so another form may be lower. No barrier to forming the layer, or to its falling apart, was calculated. The energies leave out the entropy that a gas loses on binding, and any solvent, so they don't by themselves say which density forms. ", "face": {"name": "bare Pt(111)", "made": "The slab was cut from the bulk crystal, with 4 atomic layers. The lowest 2 are held at the bulk's places. It keeps the lattice constants of r²SCAN+rVV10, and was relaxed again in each layer's own cell."}, "molecule": {"formula": "C₂₀H₃₈", "smiles": "C#CCCCCCCCCCCCCCCCCCC", "R": "octadecyl"}, "equation": "R–C≡CH → RCC* + ½ H₂", "notation": "* marks what is on the face, and a negative energy is downhill from the clean face and the gas. A tilt is from the face's normal, and the thickness runs from the clean face's highest atom to each molecule's highest, both other than H, and is averaged over the cell's molecules. The change of work function is that of the vacuum level over the face, against that under the slab.", "layers": [{"molecules_per_nm²": 5.0, "area_per_molecule_Å²": 20.0, "molecules_in_the_cell": 1, "k_points": "10×10", "energy_of_the_equation_per_molecule_eV": {"rev-vdW-DF2": -2.68, "r²SCAN+rVV10": -2.99, "optB88-vdW": -3.17, "BEEF-vdW": -1.57}, "energy_per_area_in_rev-vdW-DF2_eV_per_nm²": -13.4, "change_of_work_function_eV": {"rev-vdW-DF2": -2.03, "r²SCAN+rVV10": -2.04, "optB88-vdW": -1.98, "BEEF-vdW": -1.9}, "work_function_of_the_clean_slab_eV": {"rev-vdW-DF2": 5.99, "r²SCAN+rVV10": 5.84, "optB88-vdW": 5.99, "BEEF-vdW": 5.92}, "tilt_of_each_tail_degrees": [35], "thickness_Å": 21.1, "gauche_bonds_within_the_cell's_tails": 0, "each_molecule's_bonds_to_the_face_Å": ["C–Pt 2.00, C–Pt 2.02, C–Pt 2.11, C–Pt 2.13, C–Pt 2.16"], "packings_relaxed_with_the_potential": 54, "DFT's_other_packings_above_it_eV_per_molecule": [0.17, 0.18]}, {"molecules_per_nm²": 4.28, "area_per_molecule_Å²": 23.4, "molecules_in_the_cell": 2, "k_points": "4×9", "energy_of_the_equation_per_molecule_eV": {"rev-vdW-DF2": -2.73, "r²SCAN+rVV10": -2.98, "optB88-vdW": -3.17, "BEEF-vdW": -1.84}, "energy_per_area_in_rev-vdW-DF2_eV_per_nm²": -11.7, "change_of_work_function_eV": {"rev-vdW-DF2": -2.17, "r²SCAN+rVV10": -2.19, "optB88-vdW": -2.11, "BEEF-vdW": -2.02}, "work_function_of_the_clean_slab_eV": {"rev-vdW-DF2": 5.98, "r²SCAN+rVV10": 5.84, "optB88-vdW": 5.98, "BEEF-vdW": 5.92}, "tilt_of_each_tail_degrees": [45, 35], "thickness_Å": 19.4, "gauche_bonds_within_the_cell's_tails": 0, "each_molecule's_bonds_to_the_face_Å": ["C–Pt 1.97, C–Pt 2.03, C–Pt 2.03, C–Pt 2.24", "C–Pt 2.00, C–Pt 2.02, C–Pt 2.09, C–Pt 2.15, C–Pt 2.15"], "packings_relaxed_with_the_potential": 80, "DFT's_other_packings_above_it_eV_per_molecule": [0.05, 0.23], "notes_on_the_results": {"doubts": ["One of the face's Pt has moved by 1.0 Å under the layer, and the values include that change of the face."]}}, {"molecules_per_nm²": 3.75, "area_per_molecule_Å²": 26.7, "molecules_in_the_cell": 1, "k_points": "8×9", "energy_of_the_equation_per_molecule_eV": {"rev-vdW-DF2": -2.77, "r²SCAN+rVV10": -3.02, "optB88-vdW": -3.19, "BEEF-vdW": -1.95}, "energy_per_area_in_rev-vdW-DF2_eV_per_nm²": -10.4, "change_of_work_function_eV": {"rev-vdW-DF2": -2.35, "r²SCAN+rVV10": -2.36, "optB88-vdW": -2.31, "BEEF-vdW": -2.19}, "work_function_of_the_clean_slab_eV": {"rev-vdW-DF2": 5.99, "r²SCAN+rVV10": 5.84, "optB88-vdW": 6.0, "BEEF-vdW": 5.93}, "tilt_of_each_tail_degrees": [49], "thickness_Å": 17.3, "gauche_bonds_within_the_cell's_tails": 0, "each_molecule's_bonds_to_the_face_Å": ["C–Pt 2.02, C–Pt 2.03, C–Pt 2.06, C–Pt 2.19"], "packings_relaxed_with_the_potential": 62, "DFT's_other_packings_above_it_eV_per_molecule": [0.03, 0.05]}], "between_the_densities": {"molecules_per_nm²_with_the_lowest_energy_per_molecule": {"rev-vdW-DF2": 3.75, "r²SCAN+rVV10": 3.75, "optB88-vdW": 3.75, "BEEF-vdW": 3.75}, "one_density_is_within_0.05_eV_of_the_lowest_in_every_method": true, "energy_of_each_added_molecule_eV": {"from 3.75 to 4.28 per nm²": {"rev-vdW-DF2": -2.4, "r²SCAN+rVV10": -2.7, "optB88-vdW": -3.1, "BEEF-vdW": -1.0}, "from 4.28 to 5.00 per nm²": {"rev-vdW-DF2": -2.4, "r²SCAN+rVV10": -3.0, "optB88-vdW": -3.2, "BEEF-vdW": 0.0}}, "note": "An added molecule's energy is a small difference between two layers, which magnifies their errors several times."}, "structure_of_one_layer": {"molecules_per_nm²": 5.0, "cell_Å": [[-4.163, 2.404, 0.0], [0.0, -4.807, 0.0], [0.0, 0.0, 54.0]], "atoms_Å": ["Pt -1.39 -0.80 1.00 held", "Pt 0.00 -1.60 3.27 held", "Pt -2.74 0.04 5.57", "Pt -1.28 -0.65 8.60", "Pt -2.78 1.60 1.00 held", "Pt -1.39 0.80 3.27 held", "Pt -4.16 2.44 5.58", "Pt -2.73 -3.22 7.82", "Pt 0.00 -3.21 1.00 held", "Pt -2.78 -1.60 3.27 held", "Pt -1.36 -2.33 5.58", "Pt -4.20 -0.68 7.82", "C -2.89 -1.74 9.15", "C -4.20 -1.73 9.67", "C -4.73 -1.15 10.96", "C -4.33 -1.93 12.22", "C -2.98 -1.52 12.81", "C -2.74 -2.20 14.16", "C -1.43 -1.81 14.85", "C -1.27 -2.46 16.22", "C 0.02 -2.09 16.94", "C 0.15 -2.73 18.32", "C 1.43 -2.36 19.05", "C 1.55 -2.99 20.44", "C 2.83 -2.61 21.17", "C 2.94 -3.24 22.56", "C 4.22 -2.86 23.30", "C 4.33 -3.47 24.70", "C 5.61 -3.09 25.43", "C 5.72 -3.68 26.83", "C 7.00 -3.27 27.56", "C 7.10 -3.83 28.97", "H -5.83 -1.10 10.87", "H -4.37 -0.11 11.03", "H -5.11 -1.76 12.98", "H -4.34 -3.01 12.01", "H -2.97 -0.42 12.94", "H -2.17 -1.75 12.10", "H -2.77 -3.30 14.03", "H -3.58 -1.96 14.84", "H -1.39 -0.71 14.96", "H -0.57 -2.08 14.21", "H -2.14 -2.19 16.86", "H -1.32 -3.57 16.11", "H 0.08 -0.99 17.04", "H 0.89 -2.38 16.32", "H 0.09 -3.83 18.22", "H -0.73 -2.44 18.94", "H 2.30 -2.65 18.44", "H 1.49 -1.25 19.15", "H 1.49 -4.09 20.35", "H 0.68 -2.69 21.05", "H 2.89 -1.51 21.26", "H 3.71 -2.91 20.57", "H 2.88 -4.34 22.48", "H 2.06 -2.94 23.17", "H 5.09 -3.16 22.70", "H 4.28 -1.75 23.39", "H 3.45 -3.17 25.30", "H 4.27 -4.58 24.61", "H 6.49 -3.40 24.83", "H 5.67 -1.98 25.49", "H 4.85 -3.36 27.44", "H 5.67 -4.78 26.77", "H 7.06 -2.17 27.59", "H 7.87 -3.60 26.96", "H 6.27 -3.48 29.60", "H 7.07 -4.94 28.97", "H 8.04 -3.53 29.46"]}, "run_times": ["rev-vdW-DF2 relaxation of a molecule in VASP, with the learned potential PET-MAD-S choosing the steps (58 atoms): 592 s on 32 vCPUs (AMD EPYC).", "single points of a molecule in VASP, in rev-vdW-DF2, optB88-vdW, BEEF-vdW (58 atoms): 453 s on 32 vCPUs (Intel Xeon).", "single points of a molecule in VASP, in r²SCAN+rVV10 (58 atoms): 410 s on 32 vCPUs (AMD EPYC).", "rev-vdW-DF2 relaxation of a molecule in VASP, with the learned potential PET-MAD-S choosing the steps (2 atoms): 160 s on 8 vCPUs (AMD EPYC).", "single points of a molecule in VASP, in rev-vdW-DF2, optB88-vdW, BEEF-vdW (2 atoms): 206 s on 8 vCPUs (AMD EPYC).", "single points of a molecule in VASP, in r²SCAN+rVV10 (2 atoms): 183 s on 8 vCPUs (AMD EPYC).", "search over packings with the learned potential PET-MAD-S and D3, 2 runs (69 to 73 atoms): 218 to 327 s each on 16 vCPUs (AMD EPYC, Intel Xeon).", "rev-vdW-DF2 relaxation in VASP, with the learned potential PET-MAD-S choosing the steps, 10 runs (69 to 142 atoms): 1,128 to 11,919 s each on 32 vCPUs (AMD EPYC, Intel Xeon).", "rev-vdW-DF2 relaxation in VASP, with the learned potential PET-MAD-S choosing the steps, 7 runs (12 to 28 atoms): 672 to 2,853 s each on 16 vCPUs (AMD EPYC, Intel Xeon).", "single points in VASP, in rev-vdW-DF2, optB88-vdW, BEEF-vdW, 4 runs (69 to 142 atoms): 1,989 to 6,473 s each on 32 vCPUs (AMD EPYC, Intel Xeon).", "single points in VASP, in r²SCAN+rVV10, 6 runs (12 to 142 atoms): 2,600 to 13,024 s each on 32 vCPUs (AMD EPYC, Intel Xeon).", "single points in VASP, in rev-vdW-DF2, with spin, 3 runs (69 to 142 atoms): 1,046 to 2,744 s each on 32 vCPUs (Intel Xeon).", "single points in VASP, in rev-vdW-DF2, optB88-vdW, BEEF-vdW, 4 runs (12 to 28 atoms): 1,770 to 3,042 s each on 16 vCPUs (AMD EPYC, Intel Xeon).", "search over packings with the learned potential PET-MAD-S and D3 (142 atoms): 976 s on 32 vCPUs (AMD EPYC)."]}